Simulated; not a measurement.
{"formula": "LaMgCuP2", "space_group": "P3m1", "property": "surface energy and band edges", "of": {"face": "(2 0 -2 1)", "terminations": ["Mg, with P at 0.62 Å beneath it as cut", "LaCu, with P at 0.67 Å beneath it as cut"]}, "method": {"name": "r²SCAN on a slab", "program": "dft"}, "notes": ["The slab's two sides differ, so its energy and stress are their means, and any pair of numbers is in the order of the terminations.", "The slab is bare and stoichiometric. A learned potential (PET-OMat) chose its cut."], "caution": "Some of these results are doubtful; see the notes after them.", "structure": {"cell": {"a": 4.147, "c": 6.924}, "sites": [["La", "1a", 0, 0, 0], ["Mg", "1b", "1/3", "2/3", 0.4027], ["Cu", "1c", "2/3", "1/3", 0.6588], ["P", "1b", "1/3", "2/3", 0.7597], ["P", "1c", "2/3", "1/3", 0.2787]], "relaxed_in": "r²SCAN", "starting_structure": "a guess, made by putting other elements into another crystal's structure, and relaxing or resizing it with learned potentials", "slab": {"atoms": 45, "thickness_A": 15.6, "surface_cell": {"a": 4.15, "b": 14.46, "gamma": 81.8}}}, "values": {"mean_surface_energy_J_per_m2": null, "ionisation_energy_eV": null, "electron_affinity_eV": null}, "ground_state": {"method": "r²SCAN", "program": "dft", "energy_above_hull_meV_per_atom": 0, "magnetic_order": "none"}, "notes_on_the_results": {"notes": ["As cut, the slab has an electric field inside, from a polar cut or from charge that passes between its sides, and it wasn't relaxed. Another termination of this face needn't have one. Such a field tilts a slab's levels, and makes its energy depend on its thickness. So its figures are unreliable, and none is given as a value.", "The cut breaks 8.4 La–P (2.92 to 3.08 Å), 3.4 Cu–P (2.49 Å) and 3.4 Mg–P (2.54 Å) bonds per nm², besides 5.1 La–Cu (3.36 Å) and 3.4 Mg–Cu (2.98 Å) contacts, for the two new faces together.", "The remaining notes are on the crystal's structure and ground state.", "At its size, the gap in r²SCAN is typically 20 to 40% too narrow, by our tests, and can be under half the real one."], "on_the_method": {"known_error": "None applies, since it gives no value."}}, "run_times": {"this_property": ["The learned potential PET-OMat, first guess at the structure, which DFT may not use (5 atoms): 8 s on 4 vCPUs (Intel Xeon).", "The learned potential PET-OMat, screening and relaxations of candidate slabs, 6 runs (at most 128 atoms): from 27 s (1 face) to 1.9 min (12 faces) on 16 vCPUs (AMD EPYC), summing to 5.6 min.", "r²SCAN single point, 12 runs: from 12 s (30 atoms, 20 k-points, cell with vacuum) to 7.5 min (90 atoms, 28 k-points, cell with vacuum) on 16 vCPUs, summing to 19 min.", "r²SCAN single point, 12 runs: from 7 s (5 atoms, 245 k-points) to 2.7 min (5 atoms, 2,128 k-points) on 4 vCPUs (Intel Xeon), summing to 8.4 min.", "r²SCAN relaxation in a fixed cell, 2 runs (16 k-points, cell with vacuum, 5 steps): 36 s (30 atoms) and 54 s (45 atoms) on 16 vCPUs (Intel Xeon).", "r²SCAN single point with band energies (45 atoms, 20 k-points, bands at 20 k-points, cell with vacuum): 87 s on 16 vCPUs (Intel Xeon).", "r²SCAN single point with band energies, 2 runs (5 atoms, bands at 1 k-point): 6 s (196 k-points) and 6 s (240 k-points) on 4 vCPUs (Intel Xeon).", "HSE06 single point with band energies (5 atoms, 196 k-points, bands at 1 k-point): 14 s on 16 vCPUs (AMD EPYC).", "HSE06 single point (30 atoms, 9 k-points, cell with vacuum): 67 s on 16 vCPUs (Intel Xeon).", "Together these used 8.3 vCPU-hours.", "These runs were for 7 cuts of its faces together."]}}